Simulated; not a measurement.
{"formula": "Na4Ra3P4", "space_group": "Immm", "property": "effective masses", "method": {"name": "r²SCAN+rVV10 without spin–orbit coupling or phonons, as the bare bands' conductivity masses, averaged over each edge's carriers at 300 K", "program": "The DFT code and BoltzTraP2 26.3.1"}, "notes": ["A carrier's mass is the harmonic mean over directions.", "The distance to the next band is the least at one k-point, among the states within 0.1 eV of the edge.", "Coordinates of k are in the reciprocal axes of the conventional cell.", "The remaining notes are on the crystal's structure and ground state.", "Nearly all the compounds of Ra from which the hull is built are copies of like elements' compounds, so a missing competing phase is likelier than usual."], "caution": "Some of these results are doubtful; see the notes after them.", "structure": {"cell": {"a": 4.907, "b": 7.493, "c": 16.217}, "sites": [["Na", "8l", 0, 0.3001, 0.3242], ["Ra", "2a", 0, 0, 0], ["Ra", "4j", 0.5, 0, 0.3722], ["P", "4h", 0, 0.1529, 0.5], ["P", "4i", 0, 0, 0.2086]], "relaxed_in": "r²SCAN+rVV10", "starting_structure": "a guess, made by putting other elements into another crystal's structure, with its cell estimated from like compounds, by learned potentials and a fit to DFT's volumes"}, "values": {"electron_mass_mₑ": 0.5, "electron_masses_by_direction_mₑ": {"along b": 0.25, "along a": 0.51, "along c": 37}, "electron_density_of_states_mass_mₑ": 1.3, "effective_density_of_conduction_states_at_300_K_per_cm3": 3.8e+19, "conduction_bottom_at": "near k = (0, 0.49, 0)", "distance_to_the_next_conduction_band_eV": 1.01, "hole_mass_mₑ": 0.72, "hole_masses_by_direction_mₑ": {"along b": 0.36, "along a": 0.87, "along c": 4.3}, "hole_density_of_states_mass_mₑ": 1.2, "effective_density_of_valence_states_at_300_K_per_cm3": 3.1e+19, "valence_top_at": "zone-boundary point k = (0, 0, 1)", "distance_to_the_next_valence_band_eV": 0.01}, "ground_state": {"method": "r²SCAN+rVV10", "program": "dft", "energy_above_hull_meV_per_atom": 0, "magnetic_order": "none"}, "notes_on_the_results": {"notes": ["The gap of these bands, 0.58 eV, is well under HSE06's with spin–orbit coupling, 0.97, so a light band's mass is probably too light.", "The remaining notes are on the crystal's structure and ground state.", "At its size, the gap in r²SCAN+rVV10 is typically 20 to 40% too narrow, by our tests, and can be under half the real one."], "on_the_method": {"known_error": "These bands' gap is far from HSE06's, which our tests don't cover, and a light band's mass can then be off by a factor of two or more."}}, "run_times": {"this_property": ["r²SCAN+rVV10 single point with band energies, 6 runs (11 atoms, 96 k-points): from 20 s (bands at 40 k-points) to 70 s (bands at 320 k-points) on 16 vCPUs, summing to 4.4 min.", "r²SCAN+rVV10 single point with band energies (11 atoms, 96 k-points, bands at 1 k-point): 44 s on 4 vCPUs (Intel Xeon).", "BoltzTraP2, band interpolation and Boltzmann transport (11 atoms, 5 bands, 671 irreducible k-points): 18 s on 4 vCPUs (AMD EPYC).", "Together these used 74 vCPU-minutes."]}}